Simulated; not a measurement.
{"formula": "TcTeS", "space_group": "F-43m", "property": "orbital make-up of the electronic states", "method": {"name": "r²SCAN, with Löwdin's projections of the states", "program": "our DFT code", "known_error": "In our tests on 61 crystals, our DFT code and VASP agreed within 0.05 eV on a centre and 1 point on a share nine times in ten, but another choice of orbitals often changes a share by 10 to 60% of itself, and typically moves a centre by 0.1 eV, or by 0.3 for an early metal's d and 0.7 for a metal's p."}, "notes": ["Our DFT code projects the states on free atoms' orbitals, made orthogonal by Löwdin's method, and our own script averages over energy, so counts and shares are approximate.", "A shell's centre is the mean energy of the middle 80% of its filled states, over all its element's atoms, and its marks are the means around their 10% and 90% points. Its count includes its share of the bonds, so a formally empty shell has one too.", "Energies are from the Fermi level, and states are counted down to −12 eV, or −17 for Te 5s, Te 5p and S 3p. A shell may have gaps between its marks, so its centre is a mean and needn't be a level. Weight in a distant band can pull a mark far out, and the centre too.", "Densities of states are of both spins, and are converged to about 5%, except beside narrow peaks and in dips. Those at the Fermi level are averaged over about 0.1 eV, so beside a steep edge they take in its tail.", "The rest of the states lies in shells that aren't named, such as most elements' outer s, or in no orbital, as between the atoms. Most metals' empty p shells aren't projected on, so their neighbours' counts and shares take in part of that weight.", "These states are calculated without spin–orbit coupling, which would split Te 5p."], "caution": "The crystal's structure or ground state is in some doubt; see the notes after the results.", "values": {"filled_shells": {"Tc 4d": {"electrons_per_atom": 5.9, "centre_eV": -3.8, "lower_mark_eV": -6.5, "upper_mark_eV": -1.6}, "Te 5s": {"electrons_per_atom": 1.9, "centre_eV": -11.93, "lower_mark_eV": -13.0, "upper_mark_eV": -8.7}, "Te 5p": {"electrons_per_atom": 4.1, "centre_eV": -3.52, "lower_mark_eV": -6.3, "upper_mark_eV": -1.3}, "S 3p": {"electrons_per_atom": 4.2, "centre_eV": -5.32, "lower_mark_eV": -6.9, "upper_mark_eV": -2.6}}, "states_at_the_fermi_level_per_eV_per_atom": 0.028, "mean_states_per_eV_per_atom_in_ranges_from_the_fermi_level": {"−1.5 to 0 eV": 0.27, "−0.3 to 0 eV": 0.04, "0 to 0.3 eV": 0.064, "0 to 1.5 eV": 0.94}, "shares_at_the_fermi_level_percent": {"Tc 4d": 47, "Te 5p": 34, "S 3p": 8, "Te 5s": 6, "the rest": 5}, "states_at_the_fermi_level_per_eV_per_atom_of_its_element": {"Tc 4d": 0.039, "Te 5s": 0.005, "Te 5p": 0.028, "S 3p": 0.007}}, "structure": {"cell": {"a": 10.134}, "sites": [["Tc", "16e", 0.097, 0.097, 0.097], ["Te", "16e", 0.3711, 0.3711, 0.3711], ["S", "16e", 0.8726, 0.8726, 0.8726]], "relaxed_in": "r²SCAN", "starting_structure": "a guess, made by putting other elements into another crystal's structure, and relaxing or resizing it with learned potentials"}, "ground_state": {"method": "r²SCAN", "program": "our DFT code", "energy_above_hull_meV_per_atom": 0, "magnetic_order": "none"}, "notes_on_the_results": {"notes": ["Within 1.5 eV of the Fermi level the density of states, per eV and atom and averaged over about 0.1 eV, is highest (2.08) at +0.40 eV. It stays above half of that from +0.33 to +0.62 eV. Within 1.5 eV of the Fermi level it is lowest (0.021) at −0.05 eV.", "The remaining notes are on the crystal's structure and ground state.", "The ground state's bands, in r²SCAN, touch or overlap only slightly, and that functional can close a real gap."]}, "run_times": {"this_property": ["Our DFT code, r²SCAN single point with density of states (12 atoms, 6×6×6 k-mesh, 11×11×11 k-mesh for the density of states): 23 s on 16 vCPUs (Intel Xeon)."]}}